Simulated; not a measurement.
{"material": "amorphous Si₁₄Ga₅Te₇₂.₁Se₈.₉", "family": "chalcogenide glasses", "design": {"Ge": 0, "As": 0, "Sb": 0, "Si": 14, "Ga": 5, "chalcogens": {"Te": 89, "Se": 11}}, "nominal_atomic_percent": {"Si": 14, "Ga": 5, "Te": 72.09, "Se": 8.91}, "method": "One small cell of this glass, which a learned potential quenched from the melt. r²SCAN-D3 in the DFT code relaxed the atoms without spin, in a cell whose volume the potential had set, and HSE06 was run on the result. A gap lies between a cell's highest filled and lowest empty levels at Γ. The gap without tail states leaves about four orbitals per hundred atoms out of each band. The formation energy is from the elements' crystals, with no correction. The quench is many orders of magnitude faster than any real melt's, and the glass has no hydrogen or pores, so a deposited film may be denser or lighter. This composition may crystallise or unmix when it is really melted. In tests r²SCAN-D3 lowered the potential's resting cells by 20 to 75 meV/atom, so the potential's structures are approximate.", "check_against_measurements": "None of these values has been checked against measurements.", "atoms_in_the_cell": {"Ga": 4, "Se": 7, "Si": 11, "Te": 57}, "shows_crystalline_order": false, "formation_energy_ev_per_atom": -0.043, "r2scan_gap_ev": 0.366, "r2scan_gap_without_tail_states_ev": 1.185, "hse06_gap_ev": 0.575, "hse06_gap_without_tail_states_ev": 1.571, "relaxation": {"converged": true, "steps": 19, "energy_change_ev": -3.137, "largest_force_left_ev_per_angstrom": 0.033}, "structure_from_the_learned_potential": {"cubic_cell_side_angstrom": 14.124, "positions_angstrom": {"Ga": [[2.722, 6.799, 12.162], [9.539, 6.967, 8.146], [8.731, 1.025, 12.179], [9.455, 0.07, 6.716]], "Se": [[11.457, 5.873, 9.172], [13.67, 12.515, 5.06], [8.46, 14.076, 4.516], [1.565, 2.237, 13.402], [12.584, 3.491, 0.406], [4.217, 5.063, 11.418], [13.33, 8.596, 7.69]], "Si": [[12.326, 9.109, 5.712], [0.708, 5.07, 7.585], [3.355, 10.883, 11.782], [6.086, 6.295, 11.24], [12.857, 6.344, 7.476], [8.124, 11.846, 4.423], [11.753, 11.314, 5.402], [0.958, 10.814, 4.378], [3.504, 4.737, 6.2], [13.519, 1.561, 13.733], [0.551, 4.229, 13.919]], "Te": [[12.523, 0.686, 11.577], [2.072, 11.315, 2.16], [7.799, 5.055, 7.724], [3.38, 13.055, 6.232], [6.257, 11.602, 2.746], [8.893, 3.159, 3.556], [4.724, 2.837, 3.428], [8.698, 4.962, 13.782], [1.547, 5.448, 1.755], [7.858, 4.619, 10.444], [3.105, 13.875, 2.637], [0.494, 12.131, 9.912], [9.155, 0.328, 0.577], [6.232, 8.459, 5.579], [13.88, 8.663, 3.789], [0.338, 3.218, 9.284], [6.428, 0.741, 0.893], [6.812, 7.104, 13.531], [13.87, 1.135, 7.565], [5.071, 5.461, 4.38], [10.023, 7.926, 5.603], [1.215, 4.107, 5.311], [7.191, 10.89, 6.589], [2.654, 10.426, 6.212], [7.502, 0.549, 8.416], [13.704, 9.276, 0.005], [8.907, 10.165, 0.017], [10.773, 6.672, 12.673], [5.9, 1.715, 5.718], [5.883, 8.196, 9.558], [3.06, 7.453, 0.542], [6.271, 1.863, 12.506], [11.254, 2.099, 6.734], [2.58, 8.86, 10.462], [8.816, 13.167, 10.391], [9.319, 5.624, 2.377], [10.3, 11.064, 3.331], [7.015, 11.367, 12.409], [11.056, 11.836, 13.602], [1.318, 12.174, 12.561], [4.795, 12.411, 10.372], [0.762, 1.192, 3.059], [2.574, 13.753, 8.922], [2.782, 6.489, 7.881], [0.352, 5.677, 11.879], [4.347, 2.853, 7.675], [8.578, 8.803, 9.757], [10.71, 12.047, 7.538], [6.505, 8.845, 2.845], [11.674, 7.567, 0.982], [11.312, 10.895, 10.979], [13.238, 13.871, 1.317], [11.509, 2.304, 3.948], [11.772, 5.689, 5.265], [4.822, 10.022, 13.652], [10.563, 2.6, 11.204], [13.089, 8.807, 11.46]]}}, "structure_relaxed_by_dft": {"cubic_cell_side_angstrom": 14.124, "positions_angstrom": {"Ga": [[2.759, 6.832, 11.925], [9.497, 6.959, 8.313], [8.84, 1.23, 12.171], [9.345, 0.358, 6.879]], "Se": [[11.472, 5.803, 9.117], [13.612, 12.752, 4.96], [8.298, 14.118, 4.71], [1.617, 2.006, 12.952], [12.851, 3.504, 0.177], [4.163, 5.095, 11.079], [13.324, 8.645, 7.752]], "Si": [[12.264, 9.288, 5.848], [0.672, 5.076, 7.453], [3.282, 10.943, 11.758], [6.054, 6.214, 11.497], [12.834, 6.373, 7.429], [8.276, 11.849, 4.528], [11.75, 11.518, 5.426], [0.891, 10.963, 4.51], [3.417, 4.671, 6.111], [13.58, 1.492, 13.51], [0.851, 4.071, 13.624]], "Te": [[12.36, 0.581, 11.492], [2.141, 11.307, 2.333], [7.568, 5.214, 7.945], [3.565, 12.804, 6.443], [6.198, 11.559, 3.16], [8.838, 3.108, 3.457], [4.824, 2.544, 3.568], [8.982, 5.1, 14.071], [2.304, 4.932, 1.362], [7.852, 4.633, 10.621], [3.159, 13.87, 2.296], [0.552, 12.128, 9.613], [9.241, 0.299, 0.544], [6.072, 8.583, 5.872], [13.798, 8.816, 3.871], [0.252, 3.221, 9.194], [6.514, 0.085, 0.288], [6.306, 6.397, 14.048], [13.759, 1.201, 7.428], [5.23, 5.159, 4.422], [10.012, 8.003, 5.742], [1.136, 4.161, 5.131], [8.087, 10.471, 6.738], [2.294, 10.376, 6.488], [7.542, 0.872, 8.659], [13.603, 9.334, 0.087], [8.68, 9.926, 14.057], [10.784, 6.939, 12.71], [5.763, 1.391, 5.976], [6.121, 8.399, 10.182], [3.374, 7.346, 0.341], [6.367, 2.085, 12.472], [10.987, 2.422, 6.757], [2.715, 8.924, 10.356], [8.628, 13.184, 10.616], [9.047, 5.715, 2.673], [10.394, 11.192, 3.309], [6.733, 11.463, 12.424], [10.448, 11.786, 13.05], [1.159, 12.209, 12.296], [4.812, 12.453, 10.47], [0.877, 1.24, 2.785], [2.195, 0.066, 8.511], [2.73, 6.551, 7.637], [0.457, 5.662, 11.726], [4.136, 2.865, 7.731], [8.888, 8.776, 10.084], [10.613, 12.288, 7.535], [6.5, 8.828, 3.179], [12.09, 7.168, 1.04], [11.645, 10.797, 10.658], [13.281, 13.92, 1.217], [11.385, 2.223, 4.024], [11.82, 5.874, 5.178], [4.511, 10.366, 13.884], [10.665, 2.701, 11.082], [13.09, 8.619, 11.588]]}}, "run_times": ["a learned potential's quench at 0.5 K/ps in LAMMPS, 4 melts to a run, 4 runs (399 to 401 atoms): 7,049 to 7,253 s each on 4 vCPUs (AMD EPYC).", "a learned potential's quench of 6 small cells in LAMMPS (79 atoms): 246 s on 4 vCPUs (AMD EPYC).", "r²SCAN-D3 relaxation, 6 runs (79 atoms): 183 to 784 s each on 16 vCPUs (AMD EPYC, Intel Xeon).", "r²SCAN-D3 single point, 6 runs (79 atoms): 10 to 19 s each on 16 vCPUs (AMD EPYC).", "HSE06 single point, 6 runs (79 atoms): 27 to 47 s each on 16 vCPUs (AMD EPYC)."]}